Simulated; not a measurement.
{"material": "Pn-3m SiC₂N₄(100) on Immm Na₂PtO₂(010)", "family": "junctions of semiconductors and insulators", "design": {"substrate": "Na2PtO2", "film": "SiC2N4", "fit": 1}, "method": "One abrupt interface between two stoichiometric slabs in vacuum, at 0 K, with the film strained to the substrate. Indices are on the axes of each space group's standard setting. Each crystal was relaxed beforehand in r²SCAN+rVV10 in VASP. The learned potential PET-MAD ranked its faces and endings, and with D3 chose the arrangement, and but for magnetic metals and some other magnets set the film's thinning and inner displacements and each slab's far face, which DFT holds as they are. r²SCAN+rVV10 in our DFT code (PAW, 480 eV, dipole correction) relaxed up to 6 Å on each side of the interface, and the same atoms of each slab alone, for up to three pairs of endings. The values are those of the pair with the highest work of separation less the cost of its two cuts, which is the potential's less what the bare slabs gain in DFT. That pair's bare film is then compared, by its shape, with a table, made once beforehand, of the substrates that this library's calculations relaxed for the same cut of its face. Here the most like of them lies clearly above the lowest in a cell that tiles this one, of those with no more paired anions. So the film is also started from that lowest slab, strained to fit, and relaxed and run in the same way as the search's. It ends 0.45 J/m² lower, so the work of separation, the film's bare levels and the dipole are that film's. The field that carries the film's band edges to the interface in the joined cell is still fitted with the search's own film. Band edges are those of the unstrained bulk crystals in HSE06, plus any spin–orbit shift, lined up by the atoms' potentials in each slab's middle, and followed to the interface along any field there. The spin–orbit shifts of Na₂PtO₂ are HSE06's own, on that build. They're how far the whole zone's edges move, against the mean potential, when the coupling is turned on.", "check_against_measurements": {"summary": "The valence offsets were compared with published measurements on 103 pairs, whatever face was measured, and the conduction offsets on 40, many of them derived from measured gaps. They were 0.91 and 0.93 eV off (root mean square). Half of the valence offsets were within 0.38 eV, but 19 missed by over 1 eV, and the worst by 3.9 eV. Sorted afterwards, those with a face that is said to be made neutral by a partly filled plane, or with a warning of a field, did no better than predicting no change, and those with a gap of over 6 eV were about 1.2 eV off. The work and the dipole are unchecked. About a fifth of the library was added after this comparison: most of its magnets, ordered alloys and semimetals, every crystal of over 24 atoms, and those with Pr, Nd or a noble gas.", "properties": {"valence offset": {"bar": "missed, with a mean error in a change of 0.92 eV, against a bar of 0.35 and 1.76 for predicting no change", "least_change_taken_as_resolved": "0.95 eV"}, "conduction offset": {"bar": "missed, with a mean error in a change of 0.70 eV, against a bar of 0.35 and 1.42 for predicting no change", "least_change_taken_as_resolved": "0.95 eV"}}}, "known_limit": "Our DFT code often warns that a k-mesh, which is shifted off Γ, lacks the crystal's symmetry. For 107 bulk crystals with that warning, the HSE06 gaps were within 0.1 eV of VASP's. Its effect on the slabs is untested.", "warnings": ["Nothing tests how far the two crystals would react in time, or whether this interface could be grown. Other faces, endings or oxygen contents can give very different values."], "caution": "Some of these results are doubtful; see the notes after them.", "substrate": {"formula": "Na2PtO2", "space_group": "Immm", "lattice_lengths_A": [3.136, 4.539, 9.351], "face": "(010)", "cells_in_the_ending": 1, "outer_planes_before_relaxing": "Na₂PtO₂, Na₂PtO₂ at 2.3 Å", "on_the_relaxed_bare_face": "each element's outermost atom lies at a depth of 0.0 Å for Na, 0.0 Å for O and 0.0 Å for Pt", "hse06_gap_eV": 3.02, "r2scan_rvv10_gap_without_spin_orbit_coupling_eV": 1.97, "spin_orbit_coupling_included": true, "bare_ionisation_energy_eV": 4.35, "bare_electron_affinity_eV": 1.32}, "film": {"formula": "SiC2N4", "space_group": "Pn-3m", "lattice_lengths_A": [6.639, 6.639, 6.639], "face": "(100)", "cells_in_the_ending": 1, "outer_planes_before_relaxing": "N, C at 0.7 Å, N at 1.4 Å, Si at 2.4 Å (the cut goes through a plane of N₂, and leaves it partly filled, with N)", "on_the_relaxed_bare_face": "each element's outermost atom lies at a depth of 0.0 Å for N, 0.0 Å for C and 0.9 Å for Si", "note": "The lattice lengths are the unstrained crystal's, and the bare levels the strained film's.", "hse06_gap_eV": 5.56, "r2scan_rvv10_gap_without_spin_orbit_coupling_eV": 4.79, "spin_orbit_coupling_included": false, "bare_ionisation_energy_eV": 7.51, "bare_electron_affinity_eV": 1.95}, "fit": "2 cells of SiC₂N₄(100) on 3 of Na₂PtO₂(010), with [01-1] along [001], in 88.0 Å² and 204 atoms; the film is strained by +0.2% and −0.4% in the plane and −0.5% along its normal", "values": {"valence_offset_eV": null, "conduction_offset_eV": null, "work_of_separation_J_per_m2": null, "shortest_distance_across_A": 2.37, "interface_dipole_eV": null, "alignment": null}, "standard_errors": {"valence_offset_eV": null, "conduction_offset_eV": null, "interface_dipole_eV": null}, "definitions": {"valence_offset_eV": "The film's valence edge less the substrate's.", "conduction_offset_eV": "The film's conduction edge less the substrate's.", "work_of_separation_J_per_m2": "The energy to part the interface into two relaxed slabs, with the film still strained.", "shortest_distance_across_A": "The shortest distance between an atom of the substrate and one of the film.", "interface_dipole_eV": "How far joining raises the film's levels against the substrate's, from where a common vacuum level puts them.", "standard_errors": "Rough allowances for tied endings, a field in a slab, charge in r²SCAN's bands or a semimetal's gap on the k-mesh. They aren't statistical, and leave out the method's own error."}, "search": ["Na₂PtO₂ ends, before relaxing and in one cell of its face, in Na₂PtO₂, Na₂PtO₂ at 2.3 Å", "SiC₂N₄ ends, before relaxing and in one cell of its face, in N, C at 0.7 Å, N at 1.4 Å, Si at 2.4 Å (the cut goes through a plane of N₂, and leaves it partly filled, with N)"], "other_endings": [], "bonding": "shortest distance across 2.37 Å (N–Na, the film's atom first); contacts within 1.17 times their covalent radii and 0.7 Å of both atoms' shortest: N–Na 9.1 per nm² at 2.37–2.65 Å, C–Na 1.1 per nm² at 2.69 Å", "structure": {"cell_A": [[0.0, 9.351, 0.0], [-9.408, 0.0, 0.0], [0.0, 0.0, 50.4]], "symbols": "Na Na Pt O O Na Na Pt O O Na Na Pt O O Na Na Pt O O Na Na Pt O O Na Na Pt O O Na Na Pt O O Na Na Pt O O Na Na Pt O O Na Na Pt O O Na Na Pt O O Na Na Pt O O Na Na Pt O O Na Na Pt O O Na Na Pt O O Na Na Pt O O Na Na Pt O O Na Na Pt O O Na Na Pt O O Na Na Pt O O Na Na Pt O O Na Na Pt O O Na Na Pt O O Na Na Pt O O N C N Si N N C C N N Si N N C C N N Si N N C C N N Si N N C C N N Si N N C C N N Si N C N N C N Si N N C C N N Si N N C C N N Si N N C C N N Si N N C C N N Si N N C C N N Si N C N", "substrate_atoms": 120, "positions_from_the_learned_potential_A": [[-4.7, 7.54, 6.91], [-4.7, 1.81, 6.91], [-4.71, 4.68, 6.93], [-3.14, 5.98, 6.89], [-6.27, 3.38, 6.89], [-3.14, 3.06, 9.17], [-6.27, 6.29, 9.17], [-6.27, 9.35, 9.09], [-4.71, 1.32, 9.13], [-4.71, 8.03, 9.13], [-4.7, 7.71, 11.42], [-4.7, 1.65, 11.42], [-4.7, 4.68, 11.42], [-6.27, 6.0, 11.42], [-6.27, 3.35, 11.42], [-3.14, 3.03, 13.69], [-6.27, 6.32, 13.69], [-6.27, 0.0, 13.69], [-4.7, 1.32, 13.69], [-4.7, 8.03, 13.69], [-4.7, 7.71, 15.96], [-4.7, 1.65, 15.96], [-4.7, 4.68, 15.96], [-6.27, 6.0, 15.96], [-6.27, 3.35, 15.96], [-3.12, 3.04, 18.23], [-6.27, 6.33, 18.24], [-6.27, 0.01, 18.17], [-4.7, 1.32, 18.21], [-4.7, 8.05, 18.2], [-4.7, 7.73, 20.48], [-4.69, 1.66, 20.48], [-4.69, 4.69, 20.5], [-3.12, 6.0, 20.5], [-6.26, 3.38, 20.48], [-3.07, 2.92, 22.81], [-6.28, 6.48, 22.84], [-6.25, 0.03, 22.69], [-4.68, 1.31, 22.73], [-4.68, 8.09, 22.73], [-1.57, 7.54, 6.91], [-1.57, 1.81, 6.91], [-1.57, 4.68, 6.93], [-0.0, 5.98, 6.89], [-3.14, 3.38, 6.89], [-0.0, 3.06, 9.17], [-3.14, 6.29, 9.17], [-3.14, 9.35, 9.09], [-1.57, 1.32, 9.13], [-1.57, 8.03, 9.13], [-1.57, 7.71, 11.42], [-1.57, 1.65, 11.42], [-1.57, 4.68, 11.42], [-3.14, 6.0, 11.42], [-3.14, 3.35, 11.42], [-0.0, 3.03, 13.69], [-3.14, 6.32, 13.69], [-3.14, 0.0, 13.69], [-1.57, 1.32, 13.69], [-1.57, 8.03, 13.69], [-1.57, 7.71, 15.96], [-1.57, 1.65, 15.96], [-1.57, 4.68, 15.96], [-3.14, 6.0, 15.96], [-3.14, 3.35, 15.96], [-9.4, 3.04, 18.23], [-3.12, 6.33, 18.24], [-3.13, 0.0, 18.18], [-1.56, 1.32, 18.21], [-1.56, 8.05, 18.21], [-1.54, 7.73, 20.49], [-1.54, 1.66, 20.48], [-1.55, 4.69, 20.42], [-9.4, 6.0, 20.51], [-3.12, 3.38, 20.5], [-0.01, 3.01, 22.91], [-3.08, 6.46, 22.76], [-3.11, 0.02, 22.69], [-1.54, 1.29, 22.73], [-1.54, 8.08, 22.76], [-7.84, 7.54, 6.91], [-7.84, 1.81, 6.91], [-7.84, 4.68, 6.93], [-6.27, 5.98, 6.89], [-9.41, 3.38, 6.89], [-6.28, 3.06, 9.17], [-9.41, 6.29, 9.17], [-0.0, 9.35, 9.09], [-7.84, 1.32, 9.13], [-7.84, 8.03, 9.13], [-7.84, 7.71, 11.42], [-7.84, 1.65, 11.42], [-7.84, 4.68, 11.42], [0.0, 6.0, 11.42], [0.0, 3.35, 11.42], [-6.27, 3.03, 13.69], [-9.41, 6.32, 13.69], [0.0, 0.0, 13.69], [-7.84, 1.32, 13.69], [-7.84, 8.03, 13.69], [-7.84, 7.71, 15.96], [-7.84, 1.65, 15.96], [-7.84, 4.68, 15.96], [0.0, 6.0, 15.96], [0.0, 3.35, 15.96], [-6.27, 3.04, 18.23], [-9.4, 6.32, 18.24], [-9.4, 0.0, 18.18], [-7.84, 1.32, 18.21], [-7.83, 8.05, 18.2], [-7.83, 7.72, 20.48], [-7.84, 1.66, 20.48], [-7.83, 4.69, 20.42], [-6.26, 6.0, 20.51], [-9.4, 3.39, 20.5], [-6.3, 2.96, 22.75], [-9.35, 6.37, 22.9], [-9.39, 0.02, 22.69], [-7.83, 1.31, 22.73], [-7.82, 8.1, 22.72], [-5.4, 2.91, 43.51], [-6.19, 3.64, 43.03], [-7.14, 4.38, 42.5], [-6.91, 5.74, 41.69], [-8.12, 6.62, 41.01], [-5.44, 6.45, 41.41], [-9.28, 6.72, 40.64], [-4.57, 6.88, 40.69], [-0.96, 6.91, 40.21], [-3.7, 7.34, 40.01], [-2.26, 7.11, 39.14], [-6.69, 3.8, 38.23], [-7.13, 1.04, 38.23], [-6.89, 4.77, 37.53], [-6.89, 0.09, 37.52], [-7.12, 5.73, 36.83], [-6.68, 8.49, 36.83], [-6.91, 7.1, 35.87], [-8.29, 7.33, 34.91], [-5.53, 6.87, 34.9], [-9.26, 7.1, 34.23], [-4.55, 7.11, 34.22], [-0.82, 6.86, 33.54], [-3.58, 7.33, 33.54], [-2.2, 7.1, 32.59], [-6.69, 3.8, 31.62], [-7.13, 1.04, 31.63], [-6.89, 4.77, 30.93], [-6.89, 0.09, 30.92], [-7.12, 5.73, 30.23], [-6.68, 8.49, 30.22], [-6.58, 7.07, 29.4], [-7.55, 7.15, 27.97], [-4.97, 6.85, 28.84], [-8.61, 6.9, 27.49], [-3.82, 6.97, 28.59], [-0.22, 6.62, 26.86], [-2.59, 7.11, 28.39], [-1.84, 6.42, 27.09], [-7.82, 3.86, 26.18], [-7.61, 4.34, 25.02], [-7.52, 4.76, 23.92], [-0.69, 7.59, 43.51], [-1.48, 8.31, 43.03], [-2.43, 9.05, 42.5], [-2.21, 1.07, 41.69], [-3.42, 1.94, 41.01], [-0.74, 1.77, 41.41], [-4.57, 2.05, 40.64], [-9.27, 2.21, 40.69], [-5.67, 2.23, 40.21], [-8.41, 2.67, 40.01], [-6.97, 2.43, 39.14], [-1.98, 8.48, 38.23], [-2.43, 5.72, 38.23], [-2.19, 0.09, 37.53], [-2.19, 4.77, 37.52], [-2.41, 1.05, 36.83], [-1.97, 3.81, 36.83], [-2.2, 2.43, 35.87], [-3.59, 2.65, 34.91], [-0.82, 2.19, 34.9], [-4.55, 2.42, 34.23], [-9.26, 2.43, 34.22], [-5.52, 2.19, 33.54], [-8.28, 2.66, 33.54], [-6.91, 2.42, 32.59], [-1.98, 8.48, 31.62], [-2.43, 5.72, 31.63], [-2.19, 0.09, 30.93], [-2.19, 4.77, 30.92], [-2.41, 1.05, 30.23], [-1.97, 3.81, 30.22], [-1.98, 2.39, 29.37], [-3.09, 2.56, 28.05], [-0.43, 2.17, 28.68], [-4.13, 2.84, 27.56], [-8.66, 2.26, 28.58], [-5.15, 3.18, 26.94], [-7.41, 2.28, 28.48], [-6.77, 3.1, 27.19], [-2.7, 5.56, 25.98], [-2.15, 5.08, 24.93], [-1.73, 4.63, 23.92]], "relaxed_positions_A": [[-4.7, 7.54, 6.91], [-4.7, 1.81, 6.91], [-4.71, 4.68, 6.93], [-3.14, 5.98, 6.89], [-6.27, 3.38, 6.89], [-3.14, 3.06, 9.17], [-6.27, 6.29, 9.17], [-6.27, 9.35, 9.09], [-4.71, 1.32, 9.13], [-4.71, 8.03, 9.13], [-4.7, 7.71, 11.42], [-4.7, 1.65, 11.42], [-4.7, 4.68, 11.42], [-6.27, 6.0, 11.42], [-6.27, 3.35, 11.42], [-3.14, 3.03, 13.69], [-6.27, 6.32, 13.69], [-6.27, 0.0, 13.69], [-4.7, 1.32, 13.69], [-4.7, 8.03, 13.69], [-4.7, 7.71, 15.96], [-4.7, 1.65, 15.96], [-4.7, 4.68, 15.96], [-6.27, 6.0, 15.96], [-6.27, 3.35, 15.96], [-3.11, 3.07, 18.25], [-6.26, 6.33, 18.25], [-6.26, 0.02, 18.21], [-4.69, 1.34, 18.23], [-4.69, 8.05, 18.21], [-4.68, 7.75, 20.48], [-4.67, 1.69, 20.49], [-4.68, 4.72, 20.56], [-3.11, 6.04, 20.54], [-6.24, 3.41, 20.53], [-3.02, 3.01, 22.87], [-6.29, 6.49, 22.88], [-6.23, 0.08, 22.71], [-4.66, 1.34, 22.75], [-4.66, 8.16, 22.72], [-1.57, 7.54, 6.91], [-1.57, 1.81, 6.91], [-1.57, 4.68, 6.93], [-0.0, 5.98, 6.89], [-3.14, 3.38, 6.89], [-0.0, 3.06, 9.17], [-3.14, 6.29, 9.17], [-3.14, 9.35, 9.09], [-1.57, 1.32, 9.13], [-1.57, 8.03, 9.13], [-1.57, 7.71, 11.42], [-1.57, 1.65, 11.42], [-1.57, 4.68, 11.42], [-3.14, 6.0, 11.42], [-3.14, 3.35, 11.42], [0.0, 3.03, 13.69], [-3.14, 6.32, 13.69], [-3.14, 0.0, 13.69], [-1.57, 1.32, 13.69], [-1.57, 8.03, 13.69], [-1.57, 7.71, 15.96], [-1.57, 1.65, 15.96], [-1.57, 4.68, 15.96], [-3.14, 6.0, 15.96], [-3.14, 3.35, 15.96], [-9.39, 3.07, 18.24], [-3.11, 6.33, 18.25], [-3.12, 0.02, 18.2], [-1.55, 1.34, 18.22], [-1.55, 8.06, 18.21], [-1.52, 7.74, 20.47], [-1.53, 1.71, 20.48], [-1.54, 4.72, 20.47], [-9.38, 6.03, 20.53], [-3.11, 3.41, 20.53], [0.02, 3.12, 22.99], [-3.04, 6.5, 22.85], [-3.09, 0.07, 22.7], [-1.52, 1.32, 22.71], [-1.52, 8.16, 22.69], [-7.84, 7.54, 6.91], [-7.84, 1.81, 6.91], [-7.84, 4.68, 6.93], [-6.27, 5.98, 6.89], [-9.41, 3.38, 6.89], [-6.28, 3.06, 9.17], [-9.41, 6.29, 9.17], [-0.0, 9.35, 9.09], [-7.84, 1.32, 9.13], [-7.84, 8.03, 9.13], [-7.84, 7.71, 11.42], [-7.84, 1.65, 11.42], [-7.84, 4.68, 11.42], [0.0, 6.0, 11.42], [0.0, 3.35, 11.42], [-6.27, 3.03, 13.69], [-9.41, 6.32, 13.69], [0.0, 0.0, 13.69], [-7.84, 1.32, 13.69], [-7.84, 8.03, 13.69], [-7.84, 7.71, 15.96], [-7.84, 1.65, 15.96], [-7.84, 4.68, 15.96], [0.0, 6.0, 15.96], [0.0, 3.35, 15.96], [-6.26, 3.06, 18.25], [-9.39, 6.32, 18.25], [-9.39, 0.02, 18.2], [-7.83, 1.34, 18.23], [-7.83, 8.05, 18.21], [-7.83, 7.74, 20.48], [-7.83, 1.7, 20.49], [-7.81, 4.72, 20.48], [-6.24, 6.04, 20.55], [-9.38, 3.42, 20.52], [-6.29, 3.01, 22.83], [-9.34, 6.36, 22.95], [-9.37, 0.07, 22.69], [-7.81, 1.34, 22.73], [-7.8, 8.17, 22.7], [-5.64, 2.12, 43.98], [-6.43, 2.84, 43.51], [-7.38, 3.58, 42.97], [-7.15, 4.95, 42.16], [-8.36, 5.82, 41.48], [-5.68, 5.65, 41.88], [-9.52, 5.93, 41.11], [-4.81, 6.09, 41.17], [-1.21, 6.11, 40.68], [-3.95, 6.55, 40.48], [-2.5, 6.31, 39.61], [-6.93, 3.01, 38.7], [-7.37, 0.25, 38.7], [-7.14, 3.97, 38.0], [-7.13, -0.7, 37.99], [-7.36, 4.93, 37.3], [-6.92, 7.69, 37.3], [-7.15, 6.31, 36.34], [-8.53, 6.53, 35.39], [-5.77, 6.07, 35.38], [-9.5, 6.3, 34.7], [-4.8, 6.31, 34.69], [-1.06, 6.07, 34.01], [-3.82, 6.54, 34.02], [-2.44, 6.3, 33.06], [-6.93, 3.01, 32.09], [-7.37, 0.25, 32.1], [-7.14, 3.97, 31.4], [-7.13, -0.7, 31.39], [-7.36, 4.93, 30.7], [-6.92, 7.69, 30.69], [-6.57, 6.21, 29.94], [-7.3, 5.74, 28.33], [-4.92, 6.1, 29.84], [-8.52, 6.1, 28.09], [-3.91, 6.18, 29.15], [-0.25, 6.24, 27.85], [-2.88, 6.27, 28.55], [-1.81, 5.25, 27.59], [-7.35, 3.93, 26.19], [-7.45, 4.41, 25.06], [-7.55, 4.79, 23.93], [-0.94, 6.79, 43.98], [-1.73, 7.52, 43.51], [-2.67, 8.26, 42.97], [-2.45, 0.27, 42.16], [-3.66, 1.15, 41.48], [-0.98, 0.98, 41.88], [-4.82, 1.25, 41.11], [-9.52, 1.41, 41.17], [-5.91, 1.44, 40.68], [-8.65, 1.87, 40.48], [-7.21, 1.63, 39.61], [-2.22, 7.68, 38.7], [-2.67, 4.92, 38.7], [-2.43, -0.7, 38.0], [-2.43, 3.97, 37.99], [-2.66, 0.26, 37.3], [-2.22, 3.02, 37.3], [-2.44, 1.63, 36.34], [-3.83, 1.86, 35.39], [-1.07, 1.4, 35.38], [-4.8, 1.63, 34.7], [-9.5, 1.64, 34.69], [-5.76, 1.39, 34.01], [-8.53, 1.86, 34.02], [-7.15, 1.63, 33.06], [-2.22, 7.68, 32.09], [-2.67, 4.92, 32.1], [-2.43, -0.7, 31.4], [-2.43, 3.97, 31.39], [-2.66, 0.26, 30.7], [-2.22, 3.02, 30.69], [-2.4, 1.64, 29.74], [-3.8, 1.9, 28.79], [-0.94, 1.59, 28.84], [-4.73, 2.64, 28.58], [-9.4, 2.34, 28.68], [-5.67, 3.38, 28.35], [-8.42, 3.03, 28.55], [-7.17, 3.93, 27.83], [-2.23, 5.69, 25.97], [-1.92, 5.16, 24.89], [-1.67, 4.71, 23.8]], "largest_force_eV_per_A": 0.242}, "notes_on_the_results": {"warnings": ["The slab of Na₂PtO₂ carries a field. The values are less sure for that.", "Alone, the slab of Na₂PtO₂ has states deep in its gap, as a face that isn't fully reconstructed does. Its bare levels, the dipole and the work may therefore be far from a real surface's, and so may the line-up where the crystals hardly bond.", "SiC₂N₄'s bare levels, and so the dipole, are those of its partly filled plane, and may be far from a real surface's. So may the line-up, where the crystals hardly bond.", "The joined cell has next to no gap in r²SCAN, so the offsets depend on how the states there are filled.", "The joined cell has rearranged, moving an atom of N in SiC₂N₄ by 6.5 Å, and another search could end elsewhere.", "Alone, the slab of SiC₂N₄ has rearranged, moving an atom of N by 3.6 Å. Its bare levels are that slab's, and the work is measured against it.", "The joined cell is the search's own, and wasn't started again from the lower bare film, so it may not be the lowest. A lower one would have a higher work, and could have another line-up and dipole.", "The comparison with measurements had each search's own bare slabs and joined cell, so it doesn't test a work that is found this way.", "The comparison with measurements had no search of the whole zone, and took every spin–orbit shift from r²SCAN, so it doesn't test how the edges of Na₂PtO₂ are found here."], "why_null": "Values of valence_offset_eV, conduction_offset_eV, work_of_separation_J_per_m2, interface_dipole_eV and alignment that aren't known to be sound are left out."}, "run_times": ["structure search with the learned potential PET-MAD and D3 (204 atoms): 958 s on 16 vCPUs (AMD EPYC).", "r²SCAN+rVV10 potentials and edges of a bulk crystal in our DFT code, 2 runs (5 to 14 atoms): 5 s each on 16 vCPUs (AMD EPYC).", "HSE06 band edges of a bulk crystal in our DFT code, 2 runs (5 to 14 atoms): 7 s each on 16 vCPUs (AMD EPYC).", "r²SCAN+rVV10 relaxation of a slab in our DFT code, 4 runs (84 to 204 atoms): 143 to 1,518 s each on 16 vCPUs (AMD EPYC, Intel Xeon).", "r²SCAN+rVV10 single point of a slab in our DFT code, 3 runs (84 to 204 atoms): 19 to 128 s each on 16 vCPUs (AMD EPYC, Intel Xeon).", "r²SCAN+rVV10 relaxation of the film that starts from the table's slab in our DFT code (84 atoms): 137 s on 16 vCPUs (Intel Xeon).", "r²SCAN+rVV10 single point of the film that starts from the table's slab in our DFT code (84 atoms): 74 s on 16 vCPUs (Intel Xeon).", "HSE06 band edges of Na₂PtO₂, at listed points and over the zone, in our DFT code (5 atoms): 17 s on 16 vCPUs (AMD EPYC).", "HSE06 band edges of Na₂PtO₂ over the zone, without and with spin–orbit coupling, each started from r²SCAN, in our DFT code (5 atoms): 239 s on 16 vCPUs (Intel Xeon).", "HSE06 band edges of SiC₂N₄, at listed points and over the zone, in our DFT code (14 atoms): 13 s on 16 vCPUs (AMD EPYC)."]}